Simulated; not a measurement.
{"material": "Cmcm InBr(110) on I4/mmm Sr₄P₂O(001)", "family": "junctions of semiconductors and insulators", "design": {"substrate": "Sr4P2O", "film": "InBr", "fit": 1}, "method": "One abrupt interface between two stoichiometric slabs in vacuum, at 0 K, with the film strained to the substrate. Indices are on the axes of each space group's standard setting. Each crystal was relaxed beforehand in r²SCAN+rVV10 in VASP. The learned potential PET-MAD ranked its faces and endings, and with D3 chose the arrangement, and but for magnetic metals and some other magnets set the film's thinning and inner displacements and each slab's far face, which DFT holds as they are. r²SCAN+rVV10 in our DFT code (PAW, 480 eV, dipole correction) relaxed up to 6 Å on each side of the interface, and the same atoms of each slab alone, for up to three pairs of endings. The values are those of the pair with the highest work of separation less the cost of its two cuts, which is the potential's less what the bare slabs gain in DFT. Band edges are those of the unstrained bulk crystals in HSE06, plus any spin–orbit shift from r²SCAN in VASP, lined up by the atoms' potentials in each slab's middle, and followed to the interface along any field there.", "check_against_measurements": {"summary": "The valence offsets were compared with published measurements on 103 pairs, whatever face was measured, and the conduction offsets on 40, many of them derived from measured gaps. They were 0.91 and 0.93 eV off (root mean square). Half of the valence offsets were within 0.38 eV, but 19 missed by over 1 eV, and the worst by 3.9 eV. Sorted afterwards, those with a face that is said to be made neutral by a partly filled plane, or with a warning of a field, did no better than predicting no change, and those with a gap of over 6 eV were about 1.2 eV off. The work and the dipole are unchecked. About a fifth of the library was added after this comparison: most of its magnets, ordered alloys and semimetals, every crystal of over 24 atoms, and those with Pr, Nd or a noble gas.", "properties": {"valence offset": {"bar": "missed, with a mean error in a change of 0.92 eV, against a bar of 0.35 and 1.76 for predicting no change", "least_change_taken_as_resolved": "0.95 eV"}, "conduction offset": {"bar": "missed, with a mean error in a change of 0.70 eV, against a bar of 0.35 and 1.42 for predicting no change", "least_change_taken_as_resolved": "0.95 eV"}}}, "known_limit": "Our DFT code often warns that a k-mesh, which is shifted off Γ, lacks the crystal's symmetry. For 107 bulk crystals with that warning, the HSE06 gaps were within 0.1 eV of VASP's. Its effect on the slabs is untested.", "warnings": ["Nothing tests how far the two crystals would react in time, or whether this interface could be grown. Other faces, endings or oxygen contents can give very different values."], "caution": "Some of these results are doubtful; see the notes after them.", "substrate": {"formula": "Sr4P2O", "space_group": "I4/mmm", "lattice_lengths_A": [4.796, 4.796, 15.947], "face": "(001)", "cells_in_the_ending": 1, "outer_planes_before_relaxing": "Sr, P at 0.6 Å, Sr₂O at 2.8 Å", "on_the_relaxed_bare_face": "each element's outermost atom lies at a depth of 0.0 Å for Sr, 0.5 Å for P and 2.5 Å for O", "hse06_gap_eV": 1.91, "r2scan_rvv10_gap_without_spin_orbit_coupling_eV": 1.52, "spin_orbit_coupling_included": true, "bare_ionisation_energy_eV": 3.79, "bare_electron_affinity_eV": 1.88}, "film": {"formula": "InBr", "space_group": "Cmcm", "lattice_lengths_A": [4.499, 12.216, 4.54], "face": "(110)", "cells_in_the_ending": 1, "outer_planes_before_relaxing": "In, Br at 1.0 Å, Br at 2.3 Å", "on_the_relaxed_bare_face": "each element's outermost atom lies at a depth of 0.0 Å for In and 0.8 Å for Br", "note": "The lattice lengths are the unstrained crystal's, and the bare levels the strained film's.", "hse06_gap_eV": 1.31, "r2scan_rvv10_gap_without_spin_orbit_coupling_eV": 1.1, "spin_orbit_coupling_included": true, "bare_ionisation_energy_eV": 4.65, "bare_electron_affinity_eV": 3.34}, "fit": "3 cells of InBr(110) on 4 of Sr₄P₂O(001), with [1-10] along [1-10], in 92.0 Å² and 156 atoms; the film is strained by +4.2% and −0.4% in the plane and −1.3% along its normal", "values": {"valence_offset_eV": -1.23, "conduction_offset_eV": -1.83, "work_of_separation_J_per_m2": 0.99, "shortest_distance_across_A": 2.51, "interface_dipole_eV": -0.37, "alignment": "staggered (type II), with the lower conduction edge in InBr and the higher valence edge in Sr₄P₂O"}, "standard_errors": {"valence_offset_eV": 0.2, "conduction_offset_eV": 0.2, "interface_dipole_eV": 0.2}, "definitions": {"valence_offset_eV": "The film's valence edge less the substrate's.", "conduction_offset_eV": "The film's conduction edge less the substrate's.", "work_of_separation_J_per_m2": "The energy to part the interface into two relaxed slabs, with the film still strained.", "shortest_distance_across_A": "The shortest distance between an atom of the substrate and one of the film.", "interface_dipole_eV": "How far joining raises the film's levels against the substrate's, from where a common vacuum level puts them.", "standard_errors": "Rough allowances for tied endings, a field in a slab, charge in r²SCAN's bands or a semimetal's gap on the k-mesh. They aren't statistical, and leave out the method's own error."}, "search": ["the learned potential PET-MAD, with D3's dispersion, relaxed 32 placings of 2 pairs of endings, and has a work of separation of 1.06 J/m² for this one", "Sr₄P₂O ends, before relaxing and in one cell of its face, in Sr, P at 0.6 Å, Sr₂O at 2.8 Å", "InBr ends, before relaxing and in one cell of its face, in In, Br at 1.0 Å, Br at 2.3 Å"], "other_endings": ["in the same DFT with InBr ending in Br, In at 1.0 Å, In at 1.9 Å, Br at 2.9 Å, which ranks 0.26 J/m² behind: valence offset +0.13 eV, conduction offset −0.47 eV, dipole +1.53 eV and work of separation 0.76 J/m², with a bare ionisation energy of 5.18 eV for InBr and In–P nearest across (its joined cell's furthest atom, of In, moved 2.58 Å; less sure, for a rearranged joined cell and the start of a reaction or of mixing)"], "bonding": "shortest distance across 2.51 Å (In–P, the film's atom first); contacts within 1.17 times their covalent radii and 0.7 Å of both atoms' shortest: In–P 4.3 per nm² at 2.51–2.69 Å, Br–Sr 12.0 per nm² at 3.00–3.29 Å, In–Sr 1.1 per nm² at 3.20 Å", "structure": {"cell_A": [[4.796, 4.796, 0.0], [-9.592, 9.592, 0.0], [0.0, 0.0, 61.44]], "symbols": "Sr P Sr Sr O P Sr Sr P Sr Sr O P Sr Sr P Sr Sr O P Sr Sr P Sr Sr O P Sr Sr P Sr Sr O P Sr Sr P Sr Sr O P Sr Sr P Sr Sr O P Sr Sr P Sr Sr O P Sr Sr P Sr Sr O P Sr Sr P Sr Sr O P Sr Sr P Sr Sr O P Sr Sr P Sr Sr O P Sr In Br Br In In Br Br In In Br Br In In Br Br In In Br Br In In Br Br In In Br Br In In Br Br In In Br Br In In Br Br In In Br Br In In Br Br In In Br Br In In Br Br In In Br Br In In Br Br In In Br Br In In Br Br In", "substrate_atoms": 84, "positions_from_the_learned_potential_A": [[-4.79, 4.81, 6.96], [-2.4, 7.19, 7.52], [-2.4, 4.8, 9.67], [-4.8, 7.19, 9.67], [-0.0, 9.59, 9.55], [-2.4, 7.19, 11.88], [-4.8, 4.8, 12.51], [-2.4, 7.19, 14.9], [-0.0, 9.59, 15.54], [-4.8, 7.19, 17.7], [-2.4, 4.8, 17.7], [-2.4, 7.19, 17.7], [-4.8, 4.8, 19.85], [-2.4, 7.19, 20.49], [-4.8, 4.8, 22.88], [-2.4, 7.19, 23.51], [-2.44, 4.74, 25.68], [-4.79, 7.21, 25.53], [-0.02, 9.57, 25.34], [-2.59, 7.22, 27.82], [-0.47, 7.99, 29.82], [-4.79, 9.6, 6.96], [-2.4, 11.98, 7.52], [-2.4, 9.59, 9.67], [-4.8, 11.99, 9.67], [-4.8, 9.59, 9.55], [-7.19, 7.19, 11.88], [-4.8, 9.59, 12.51], [-7.19, 7.19, 14.9], [-4.8, 9.59, 15.54], [-4.8, 11.99, 17.7], [-2.4, 9.59, 17.7], [-7.19, 7.19, 17.7], [-4.8, 9.59, 19.85], [-7.19, 7.19, 20.49], [-4.8, 9.59, 22.88], [-2.4, 11.99, 23.51], [-2.38, 9.56, 25.7], [-4.74, 12.03, 25.62], [-4.77, 9.62, 25.37], [-7.06, 7.15, 27.74], [-4.58, 9.97, 29.1], [0.0, 0.01, 6.96], [2.39, 2.39, 7.52], [-7.2, 9.59, 9.67], [-0.0, 2.4, 9.67], [-4.8, 14.39, 9.55], [2.4, 2.4, 11.88], [0.0, 0.0, 12.51], [2.4, 2.4, 14.9], [4.8, 4.8, 15.54], [0.0, 2.4, 17.7], [-7.19, 9.59, 17.7], [2.4, 2.4, 17.7], [0.0, 0.0, 19.85], [2.4, 2.4, 20.49], [0.0, 0.0, 22.88], [2.4, 2.4, 23.51], [-7.17, 9.67, 25.66], [-0.05, 2.39, 25.8], [0.01, 0.03, 25.34], [-6.89, 11.93, 27.77], [2.84, 4.8, 29.84], [0.0, 4.81, 6.96], [2.39, 7.19, 7.52], [2.4, 4.8, 9.67], [-0.0, 7.19, 9.67], [-0.0, 4.79, 9.55], [-2.4, 2.4, 11.88], [0.0, 4.8, 12.51], [-2.4, 2.4, 14.9], [-0.0, 4.8, 15.54], [0.0, 7.19, 17.7], [2.4, 4.8, 17.7], [-2.4, 2.4, 17.7], [0.0, 4.8, 19.85], [-2.4, 2.4, 20.49], [0.0, 4.8, 22.88], [2.4, 7.19, 23.51], [2.39, 4.77, 25.72], [-0.05, 7.15, 25.74], [-0.03, 4.76, 25.36], [2.2, 7.09, 27.91], [-1.82, 4.49, 29.59], [-3.0, 5.41, 54.48], [-0.18, 8.23, 53.6], [-1.14, 4.07, 52.42], [1.54, 6.74, 51.47], [-1.78, 6.62, 50.32], [-3.78, 4.64, 49.38], [0.02, 5.2, 48.1], [-2.01, 3.18, 47.09], [-0.61, 7.8, 46.24], [-2.64, 5.78, 45.22], [1.16, 6.34, 43.94], [-0.87, 4.33, 42.92], [0.53, 8.94, 42.07], [-1.49, 6.93, 41.05], [-2.49, 2.69, 39.77], [0.28, 5.47, 38.75], [-3.12, 5.29, 37.91], [-0.34, 8.07, 36.88], [-1.16, 3.93, 35.43], [1.51, 6.77, 34.45], [-1.89, 6.55, 33.87], [-3.45, 4.33, 32.2], [0.26, 5.55, 31.44], [0.77, 2.11, 29.45], [-6.2, 8.6, 54.48], [-3.37, 11.43, 53.6], [-4.34, 7.26, 52.42], [-1.65, 9.93, 51.47], [-4.97, 9.81, 50.32], [-6.98, 7.83, 49.38], [-3.18, 8.39, 48.1], [-5.21, 6.38, 47.09], [-3.81, 10.99, 46.24], [-5.83, 8.98, 45.22], [-2.03, 9.54, 43.94], [-4.06, 7.53, 42.92], [-2.66, 12.14, 42.07], [-4.69, 10.12, 41.05], [-5.68, 5.89, 39.77], [-2.92, 8.67, 38.75], [-6.31, 8.49, 37.91], [-3.54, 11.27, 36.88], [-4.49, 7.09, 35.44], [-1.76, 9.87, 34.74], [-4.96, 9.88, 33.48], [-6.32, 8.47, 31.26], [-2.69, 9.09, 31.43], [-4.73, 6.21, 28.92], [0.2, 2.21, 54.48], [3.02, 5.04, 53.6], [-7.53, 10.46, 52.42], [-4.85, 13.13, 51.47], [1.42, 3.42, 50.32], [-0.58, 1.44, 49.38], [-6.38, 11.59, 48.1], [-8.41, 9.58, 47.09], [2.59, 4.6, 46.24], [0.56, 2.58, 45.22], [-5.23, 12.74, 43.94], [-7.26, 10.72, 42.92], [3.73, 5.75, 42.07], [1.71, 3.73, 41.05], [-8.88, 9.09, 39.77], [-6.11, 11.87, 38.75], [0.08, 2.1, 37.91], [2.85, 4.88, 36.88], [-7.75, 10.2, 35.45], [-5.14, 13.08, 34.62], [1.18, 2.91, 33.56], [-0.99, 1.08, 32.71], [-5.18, 12.08, 31.24], [-8.28, 8.85, 29.12]], "relaxed_positions_A": [[-4.79, 4.81, 6.96], [-2.4, 7.19, 7.52], [-2.4, 4.8, 9.67], [-4.8, 7.19, 9.67], [-0.0, 9.59, 9.55], [-2.4, 7.19, 11.88], [-4.8, 4.8, 12.51], [-2.4, 7.19, 14.9], [0.0, 9.59, 15.54], [-4.8, 7.19, 17.7], [-2.4, 4.8, 17.7], [-2.4, 7.19, 17.7], [-4.8, 4.8, 19.85], [-2.4, 7.19, 20.49], [-4.8, 4.8, 22.88], [-2.4, 7.19, 23.51], [-2.43, 4.76, 25.65], [-4.79, 7.21, 25.5], [-0.01, 9.57, 25.34], [-2.62, 7.23, 27.87], [-0.44, 7.94, 29.77], [-4.79, 9.6, 6.96], [-2.4, 11.98, 7.52], [-2.4, 9.59, 9.67], [-4.8, 11.99, 9.67], [-4.8, 9.59, 9.55], [-7.19, 7.19, 11.88], [-4.8, 9.59, 12.51], [-7.19, 7.19, 14.9], [-4.8, 9.59, 15.54], [-4.8, 11.99, 17.7], [-2.4, 9.59, 17.7], [-7.19, 7.19, 17.7], [-4.8, 9.59, 19.85], [-7.19, 7.19, 20.49], [-4.8, 9.59, 22.88], [-2.4, 11.99, 23.51], [-2.37, 9.56, 25.64], [-4.76, 12.02, 25.59], [-4.77, 9.61, 25.39], [-7.09, 7.18, 27.74], [-4.5, 9.95, 29.02], [0.0, 0.01, 6.96], [2.39, 2.39, 7.52], [-7.2, 9.59, 9.67], [-0.0, 2.4, 9.67], [-4.8, 14.39, 9.55], [2.4, 2.4, 11.88], [0.0, 0.0, 12.51], [2.4, 2.4, 14.9], [4.8, 4.8, 15.54], [0.0, 2.4, 17.7], [-7.19, 9.59, 17.7], [2.4, 2.4, 17.7], [0.0, 0.0, 19.85], [2.4, 2.4, 20.49], [0.0, 0.0, 22.88], [2.4, 2.4, 23.51], [-7.18, 9.65, 25.59], [-0.05, 2.38, 25.73], [-0.0, 0.02, 25.34], [-6.94, 11.84, 27.83], [2.79, 4.7, 29.85], [0.0, 4.81, 6.96], [2.39, 7.19, 7.52], [2.4, 4.8, 9.67], [-0.0, 7.19, 9.67], [-0.0, 4.79, 9.55], [-2.4, 2.4, 11.88], [0.0, 4.8, 12.51], [-2.4, 2.4, 14.9], [0.0, 4.8, 15.54], [0.0, 7.19, 17.7], [2.4, 4.8, 17.7], [-2.4, 2.4, 17.7], [0.0, 4.8, 19.85], [-2.4, 2.4, 20.49], [0.0, 4.8, 22.88], [2.4, 7.19, 23.51], [2.39, 4.75, 25.71], [-0.0, 7.16, 25.7], [-0.02, 4.78, 25.37], [2.28, 7.06, 27.97], [-1.9, 4.58, 29.59], [-2.97, 5.48, 54.44], [-0.15, 8.3, 53.56], [-1.11, 4.13, 52.38], [1.57, 6.81, 51.42], [-1.75, 6.69, 50.27], [-3.75, 4.71, 49.34], [0.05, 5.27, 48.06], [-1.98, 3.25, 47.04], [-0.58, 7.87, 46.2], [-2.61, 5.85, 45.17], [1.19, 6.41, 43.89], [-0.84, 4.4, 42.87], [0.56, 9.01, 42.03], [-1.46, 7.0, 41.0], [-2.46, 2.76, 39.72], [0.31, 5.54, 38.7], [-3.09, 5.36, 37.86], [-0.32, 8.14, 36.83], [-1.13, 3.95, 35.44], [1.51, 6.81, 34.46], [-1.9, 6.51, 33.85], [-3.49, 4.42, 32.26], [0.22, 5.57, 31.5], [0.62, 2.15, 29.45], [-6.17, 8.67, 54.44], [-3.35, 11.5, 53.56], [-4.31, 7.33, 52.38], [-1.63, 10.0, 51.42], [-4.94, 9.88, 50.27], [-6.95, 7.9, 49.34], [-3.15, 8.46, 48.06], [-5.18, 6.45, 47.04], [-3.78, 11.06, 46.2], [-5.8, 9.05, 45.17], [-2.01, 9.61, 43.89], [-4.03, 7.59, 42.87], [-2.63, 12.21, 42.03], [-4.66, 10.19, 41.0], [-5.66, 5.96, 39.72], [-2.89, 8.74, 38.7], [-6.29, 8.56, 37.86], [-3.51, 11.34, 36.83], [-4.46, 7.12, 35.53], [-1.72, 9.93, 34.64], [-4.94, 9.84, 33.36], [-6.32, 8.46, 31.22], [-2.66, 9.04, 31.46], [-4.84, 6.18, 28.84], [0.23, 2.28, 54.44], [3.05, 5.11, 53.56], [-7.51, 10.53, 52.38], [-4.82, 13.2, 51.42], [1.45, 3.49, 50.27], [-0.56, 1.51, 49.34], [-6.35, 11.66, 48.06], [-8.38, 9.65, 47.04], [2.61, 4.67, 46.2], [0.59, 2.65, 45.17], [-5.2, 12.81, 43.89], [-7.23, 10.79, 42.87], [3.76, 5.81, 42.03], [1.74, 3.8, 41.0], [-8.85, 9.16, 39.72], [-6.09, 11.94, 38.7], [0.11, 2.16, 37.86], [2.88, 4.95, 36.83], [-7.78, 10.24, 35.47], [-5.13, 13.08, 34.6], [1.22, 2.83, 33.29], [-1.03, 1.06, 32.72], [-5.13, 12.04, 31.29], [-8.26, 8.98, 29.04]], "largest_force_eV_per_A": 0.051}, "notes_on_the_results": {"warnings": ["The slab of Sr₄P₂O carries a field, by which its levels are put 0.22 eV higher at the interface than in its middle. The values are less sure for that.", "In r²SCAN's narrower gaps the two crystals' bands overlap, so charge that passes between them may make the offsets too small.", "The joined cell has rearranged, moving an atom of Sr in Sr₄P₂O by 2.4 Å and an atom of In in InBr by 3.1 Å, and another search could end elsewhere.", "The crystals have begun to react or mix, and the values include that. These atoms have lost at least half of their shortest bonds to their own crystal, and are bonded to the other: 4 Sr of Sr₄P₂O (from O to Br) and 2 In of InBr (from Br to P)."]}, "run_times": ["structure search with the learned potential PET-MAD and D3 (156 atoms): 255 s on 16 vCPUs (AMD EPYC).", "r²SCAN+rVV10 potentials and edges of a bulk crystal in our DFT code, 2 runs (4 to 7 atoms): 6 to 7 s each on 16 vCPUs (AMD EPYC).", "HSE06 band edges of a bulk crystal in our DFT code, 2 runs (4 to 7 atoms): 8 to 9 s each on 16 vCPUs (AMD EPYC).", "r²SCAN+rVV10 relaxation of a slab in our DFT code, 5 runs (72 to 156 atoms): 121 to 1,367 s each on 16 vCPUs (Intel Xeon).", "r²SCAN+rVV10 single point of a slab in our DFT code, 5 runs (72 to 156 atoms): 50 to 494 s each on 16 vCPUs (Intel Xeon)."]}